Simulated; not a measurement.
{"material": "amorphous Si₈₃Al₁₂Ti₅ oxide", "family": "silicate, aluminate and oxynitride glasses", "design": {"Al": 12, "Mg": 0, "Sr": 0, "La": 0, "Y": 0, "Sc": 0, "Ta": 0, "Ti": 5, "nitrogen": 0}, "nominal_atomic_percent": {"Si": 28.23, "Al": 4.08, "Ti": 1.7, "O": 65.99}, "method": "One small cell of this glass, which a learned potential quenched from the melt. r²SCAN in the DFT code relaxed the atoms without spin, in a cell whose volume the potential had set, and HSE06 was run on the result. A gap lies between a cell's highest filled and lowest empty levels at Γ, so tail and defect states count. The formation energy is from the elements' crystals and O₂ and N₂ molecules, with no correction. The quench is many orders of magnitude faster than any real melt's, and the glass has no hydrogen or pores, so a deposited film may be denser or lighter. This composition may crystallise or unmix when it is really melted.", "check_against_measurements": "None of these values has been checked against measurements.", "atoms_in_the_cell": {"Al": 2, "O": 53, "Si": 23, "Ti": 2}, "shows_crystalline_order": false, "formation_energy_ev_per_atom": -2.936, "r2scan_gap_ev": 4.001, "hse06_gap_ev": 5.374, "relaxation": {"converged": true, "steps": 7, "energy_change_ev": -0.083, "largest_force_left_ev_per_angstrom": 0.021}, "structure_from_the_learned_potential": {"cubic_cell_side_angstrom": 10.674, "positions_angstrom": {"Al": [[5.819, 1.035, 0.358], [0.703, 4.686, 2.769]], "O": [[5.232, 4.658, 4.989], [0.76, 9.201, 2.558], [0.539, 6.234, 5.863], [3.521, 8.373, 1.803], [1.566, 3.724, 1.375], [8.069, 0.702, 4.168], [8.728, 1.814, 9.302], [8.521, 2.575, 2.322], [0.483, 0.887, 3.77], [0.307, 2.872, 9.953], [9.613, 3.631, 7.813], [2.607, 7.466, 6.642], [1.875, 1.68, 5.76], [0.307, 1.292, 7.871], [7.201, 3.998, 6.618], [2.463, 4.303, 9.687], [9.689, 4.895, 2.481], [7.117, 4.704, 1.655], [6.228, 2.242, 5.074], [2.504, 4.778, 7.152], [8.621, 10.059, 8.85], [5.629, 9.083, 3.423], [5.264, 5.142, 10.574], [3.804, 9.353, 5.368], [4.479, 8.779, 7.882], [9.424, 0.151, 1.969], [2.781, 5.424, 4.722], [2.291, 10.236, 7.342], [5.352, 6.306, 8.135], [0.126, 5.421, 10.582], [4.219, 1.607, 0.704], [1.44, 6.28, 2.494], [9.311, 7.633, 9.744], [8.87, 5.905, 7.122], [2.835, 1.99, 3.301], [5.91, 7.82, 5.94], [0.536, 6.586, 8.363], [4.724, 3.853, 8.405], [7.735, 1.067, 6.985], [6.159, 10.354, 5.63], [2.757, 2.202, 8.077], [6.374, 0.767, 9.433], [1.143, 7.814, 0.031], [1.343, 0.783, 1.292], [4.521, 4.841, 2.462], [7.117, 8.13, 8.29], [0.889, 3.537, 4.062], [5.821, 7.026, 1.626], [9.625, 8.267, 7.177], [4.48, 6.978, 3.846], [7.31, 4.694, 8.99], [7.7, 4.298, 4.132], [6.837, 0.721, 1.68]], "Si": [[4.859, 7.92, 2.583], [8.304, 4.143, 2.631], [2.149, 5.983, 6.117], [1.098, 4.138, 10.516], [5.694, 5.405, 1.417], [1.818, 1.139, 7.265], [10.244, 6.748, 7.058], [10.103, 2.37, 8.711], [8.267, 4.526, 7.672], [5.698, 5.0, 9.022], [5.379, 9.102, 5.042], [6.582, 3.814, 5.167], [8.669, 8.508, 8.504], [7.113, 0.94, 5.471], [8.165, 1.016, 2.549], [7.759, 0.727, 8.597], [5.731, 7.763, 7.571], [0.099, 6.902, 9.891], [0.318, 0.075, 2.375], [1.484, 2.075, 4.264], [3.11, 3.778, 8.274], [3.213, 8.973, 6.841], [4.226, 5.407, 3.998]], "Ti": [[1.725, 7.868, 1.776], [2.656, 2.014, 1.525]]}}, "structure_relaxed_by_dft": {"cubic_cell_side_angstrom": 10.674, "positions_angstrom": {"Al": [[5.834, 1.05, 0.357], [0.667, 4.703, 2.769]], "O": [[5.219, 4.664, 5.041], [0.749, 9.174, 2.579], [0.54, 6.216, 5.876], [3.521, 8.35, 1.81], [1.527, 3.712, 1.379], [8.081, 0.717, 4.167], [8.746, 1.772, 9.309], [8.559, 2.59, 2.347], [0.514, 0.879, 3.78], [0.337, 2.826, 9.94], [9.606, 3.639, 7.852], [2.625, 7.48, 6.618], [1.938, 1.714, 5.74], [0.309, 1.314, 7.805], [7.218, 3.981, 6.619], [2.46, 4.293, 9.702], [9.658, 4.945, 2.476], [7.112, 4.672, 1.626], [6.227, 2.244, 5.061], [2.523, 4.796, 7.177], [8.586, 10.029, 8.814], [5.624, 9.085, 3.415], [5.25, 5.187, 10.576], [3.816, 9.389, 5.366], [4.484, 8.786, 7.872], [9.451, 0.166, 1.973], [2.775, 5.402, 4.738], [2.296, 10.247, 7.328], [5.308, 6.288, 8.102], [0.095, 5.395, 10.554], [4.237, 1.612, 0.7], [1.437, 6.28, 2.498], [9.301, 7.61, 9.722], [8.867, 5.917, 7.149], [2.824, 2.042, 3.256], [5.905, 7.829, 5.931], [0.551, 6.595, 8.362], [4.727, 3.838, 8.442], [7.728, 1.087, 6.979], [6.177, 10.348, 5.628], [2.749, 2.207, 8.089], [6.371, 0.782, 9.423], [1.115, 7.792, 0.054], [1.388, 0.745, 1.323], [4.546, 4.85, 2.492], [7.104, 8.075, 8.282], [0.843, 3.536, 4.054], [5.834, 7.024, 1.667], [9.626, 8.257, 7.17], [4.457, 6.989, 3.877], [7.293, 4.707, 8.988], [7.669, 4.324, 4.115], [6.867, 0.743, 1.672]], "Si": [[4.85, 7.908, 2.604], [8.295, 4.156, 2.63], [2.152, 5.987, 6.131], [1.08, 4.122, 10.518], [5.703, 5.416, 1.43], [1.834, 1.152, 7.24], [10.249, 6.747, 7.064], [10.108, 2.351, 8.698], [8.265, 4.529, 7.683], [5.686, 5.014, 9.027], [5.383, 9.105, 5.029], [6.579, 3.813, 5.17], [8.651, 8.476, 8.483], [7.113, 0.944, 5.461], [8.195, 1.032, 2.553], [7.756, 0.719, 8.585], [5.716, 7.749, 7.551], [0.086, 6.888, 9.887], [0.332, 0.048, 2.403], [1.482, 2.091, 4.251], [3.114, 3.779, 8.293], [3.229, 8.99, 6.828], [4.228, 5.411, 4.021]], "Ti": [[1.725, 7.86, 1.781], [2.656, 2.01, 1.498]]}}, "run_times": ["a learned potential's quench at 7 K/ps in LAMMPS, 4 melts to a run, 4 runs (400 atoms): 3,993 to 4,587 s each on 4 vCPUs (AMD EPYC).", "a learned potential's quench of 6 small cells in LAMMPS (82 atoms): 355 s on 4 vCPUs (AMD EPYC).", "r²SCAN relaxation, 6 runs (79 to 82 atoms): 27 to 50 s each on 16 vCPUs (AMD EPYC, Intel Xeon).", "r²SCAN single point, 6 runs (79 to 82 atoms): 6 to 11 s each on 16 vCPUs (AMD EPYC, Intel Xeon).", "HSE06 single point, 6 runs (79 to 82 atoms): 14 to 24 s each on 16 vCPUs (AMD EPYC, Intel Xeon)."]}